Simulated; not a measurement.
{"formula": "La3ZrN4", "space_group": "Cmmm", "property": "plasma frequency and Fermi velocity", "method": {"name": "r²SCAN", "program": "The DFT code and BoltzTraP2 26.3.1", "known_error": "In our tests on 28 metals, its plasma frequencies missed the measured ones by 13% in the median and were mostly too high, most of all in the magnets Fe and FeSn, at 1.7 and 2.6 times the measured."}, "notes": ["BoltzTraP2 interpolated the bands from 250 irreducible k-points. The sums over the Fermi surface are at 300 K, without spin–orbit coupling. The plasma frequency is Drude's, unscreened. All electrons are taken to have one mean free path λ, which isn't calculated. Correlations that make electrons heavier are left out."], "structure": {"cell": {"a": 7.246, "b": 10.216, "c": 3.572}, "sites": [["La", "2a", 0, 0, 0], ["La", "4f", 0.25, 0.25, 0.5], ["Zr", "2b", 0.5, 0, 0], ["N", "4h", 0.2763, 0, 0.5], ["N", "4i", 0, 0.2759, 0]], "relaxed_in": "r²SCAN", "starting_structure": "a guess, made by putting other elements into a known structure and scaling its cell"}, "values": {"plasma_frequency_eV": 4.08, "rms_fermi_velocity_1e5_m_per_s": 7.45, "resistivity_times_mean_free_path_1e-16_ohm_m2": 22.1, "lowest_plasma_frequency_eV": 3.84, "highest_plasma_frequency_eV": 4.21, "resistivity_times_mean_free_path_along_best_axis_1e-16_ohm_m2": 21.3, "resistivity_times_mean_free_path_along_worst_axis_1e-16_ohm_m2": 23.8}, "ground_state": {"method": "r²SCAN", "program": "dft", "energy_above_hull_meV_per_atom": 64, "magnetic_order": "none"}, "notes_on_the_results": {"notes": ["The plasma frequency is 4.21 eV along c, 4.16 along a and 3.84 along b, with a root mean square of 4.08. On their own k-mesh, these sums have 0.19 states per eV and atom at the Fermi level.", "The resistivity times λ is 21.3 × 10⁻¹⁶ Ω m² along a, 21.4 along c and 23.8 along b, with a harmonic mean of 22.1."]}, "run_times": {"this_property": ["r²SCAN single point with band energies (8 atoms, 336 k-points, bands at 112 k-points): 18 s on 4 vCPUs (AMD EPYC).", "r²SCAN single point with band energies, 2 runs (8 atoms, 336 k-points): 9 s (bands at 250 k-points) and 13 s (bands at 320 k-points) on 16 vCPUs (AMD EPYC).", "BoltzTraP2, band interpolation and Boltzmann transport, 2 runs (8 atoms, 2 bands): 6 s (250 irreducible k-points) and 7 s (112 irreducible k-points) on 4 vCPUs (AMD EPYC).", "Together these used 7.9 vCPU-minutes."]}}